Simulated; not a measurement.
{"title": "A radical breaks one of a surface atom's bonds (the etchant: H; the surface: diamond(100)-(2×1), with one F on each dimer atom; the site: 1; the bond: to *C (a back bond); the atom's end groups: F₃; the atom's bonds to the solid: 1; the atom that the radical attacks: the reacting one; the earlier steps: 2 × F₂)", "sort": "a radical breaks one of a surface atom's bonds", "series": [{"series": "A radical breaks one of a surface atom's bonds (the surface: diamond(100)-(2×1), with one F on each dimer atom; the site: 1; the bond: to *C (a back bond); the atom's end groups: F₃; the atom's bonds to the solid: 1; the atom that the radical attacks: the reacting one; the earlier steps: 2 × F₂)", "what_changes": "the etchant", "here": "H"}, {"series": "A radical breaks one of a surface atom's bonds (the etchant: H; the atom's end groups: F₃; the atom's bonds to the solid: 1; the atom that the radical attacks: the reacting one; the earlier steps: 2 × F₂; the kind of bond: one to the solid)", "what_changes": "the surface and its site", "here": "diamond(100)-(2×1), with one F on each dimer atom; site 1; (*C)CF₃; bond to *C (a back bond)"}, {"series": "A radical breaks one of a surface atom's bonds (the etchant: H; the surface: diamond(100)-(2×1), with one F on each dimer atom; the site: 1; the atom's end groups at first: F; the atom that the radical attacks: the reacting one; the kind of bond: one to the solid; the earlier steps' gas: F₂)", "what_changes": "the number of earlier steps on that atom, and where an atom has unlike bonds the one that breaks", "here": "2, (*C)CF₃, bond to *C (a back bond)"}], "method": "The structures were to be converged with r²SCAN+rVV10 on a slab, in the DFT code, after any search for them with a learned potential.", "no_result": "The step wasn't searched, since the product of the earlier step (*C)₂CF₂ + F₂(g) → (*C)CF₃ + *CF rearranged as it relaxed. ", "run_times": ["r²SCAN+rVV10 relaxation, with the learned potential PET-MAD choosing the steps, 6 runs (160 to 164 atoms): 43 to 271 s each on 16 vCPUs (AMD EPYC, AMD EPYC 9R45, Intel Xeon).", "r²SCAN+rVV10 single point, with a search for lower electronic states, 6 runs (160 to 164 atoms): 139 to 553 s each on 16 vCPUs (AMD EPYC 9755, Intel Xeon, Intel Xeon 6975P-C).", "search for the lowest product with the learned potential PET-MAD and D3(BJ), 3 runs (162 to 164 atoms): 497 to 709 s each on 16 vCPUs (AMD EPYC).", "r²SCAN+rVV10 relaxation of a molecule in the DFT code, with the learned potential PET-MAD choosing the steps (2 atoms): 16 s on 8 vCPUs (AMD EPYC).", "r²SCAN+rVV10 single point of a molecule in the DFT code, with a search for lower electronic states (2 atoms): 18 s on 8 vCPUs (AMD EPYC)."]}